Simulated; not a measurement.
{"formula": "CaP3", "space_group": "C2/m", "property": "orbital make-up of the electronic states", "method": {"name": "r²SCAN, with Löwdin's projections of the states", "program": "our DFT code", "known_error": "In our tests on 61 crystals, our DFT code and VASP agreed within 0.05 eV on a centre and 1 point on a share nine times in ten, but another choice of orbitals often changes a share by 10 to 60% of itself, and typically moves a centre by 0.1 eV, or by 0.3 for an early metal's d and 0.7 for a metal's p."}, "notes": ["Our DFT code projects the states on free atoms' orbitals, made orthogonal by Löwdin's method, and our own script averages over energy, so counts and shares are approximate.", "A shell's centre is the mean energy of the middle 80% of its filled states, over all its element's atoms, and its marks are the means around their 10% and 90% points. Its count includes its share of the bonds, so a formally empty shell has one too.", "Energies are from the Fermi level, and states are counted down to −17 eV. A shell may have gaps between its marks, so its centre is a mean and needn't be a level. Weight in a distant band can pull a mark far out, and the centre too.", "Densities of states are of both spins, and are converged to about 5%, except beside narrow peaks and in dips. Those at the Fermi level are averaged over about 0.1 eV, so beside a steep edge they take in its tail.", "The rest of the states lies in shells that aren't named, such as most elements' outer s, or in no orbital, as between the atoms. Most metals' empty p shells aren't projected on, so their neighbours' counts and shares take in part of that weight.", "The empty d shell of Ca is projected on for the shares, and not for the counts.", "The d shell of Ca is wide enough to take in part of the neighbours' states, so its weight at the Fermi level can be too high."], "caution": "The crystal's structure or ground state is in some doubt; see the notes after the results.", "structure": {"cell": {"a": 8.655, "b": 7.243, "c": 5.62, "beta": 112.94}, "sites": [["Ca", "4i", 0.1629, 0, 0.3602], ["P", "4i", 0.4961, 0, 0.1977], ["P", "8j", 0.1413, 0.2452, 0.8107]], "relaxed_in": "r²SCAN", "starting_structure": "a guess, made by putting other elements into another crystal's structure, and relaxing or resizing it with learned potentials"}, "values": {"filled_shells": {"P 3p": {"electrons_per_atom": 3.7, "centre_eV": -4.24, "lower_mark_eV": -9.6, "upper_mark_eV": -1.4}}, "states_at_the_fermi_level_per_eV_per_atom": 0.013, "mean_states_per_eV_per_atom_in_ranges_from_the_fermi_level": {"−1.5 to 0 eV": 0.26, "−0.3 to 0 eV": 0.038, "0 to 0.3 eV": 0.012, "0 to 1.5 eV": 0.21}, "shares_at_the_fermi_level_percent": {"P 3p": 80, "Ca 3d": 8, "the rest": 11}, "states_at_the_fermi_level_per_eV_per_atom_of_its_element": {"Ca 3d": 0.004, "P 3p": 0.014}}, "ground_state": {"method": "r²SCAN", "program": "our DFT code", "energy_above_hull_meV_per_atom": 0, "magnetic_order": "none"}, "notes_on_the_results": {"notes": ["Within 1.5 eV of the Fermi level the density of states, per eV and atom and averaged over about 0.1 eV, is highest (0.76) at the lower end of that range. Within 1.5 eV of the Fermi level it is lowest (0.007) at +0.05 eV.", "The remaining notes are on the crystal's structure and ground state.", "The ground state's bands, in r²SCAN, touch or overlap only slightly, and that functional can close a real gap."]}, "run_times": {"this_property": ["Our DFT code, r²SCAN single point with density of states, 2 runs (8 atoms, 6×6×6 k-mesh, 1,872-point k-mesh for the density of states): 17 s each on 16 vCPUs (AMD EPYC).", "Of these, the runs added for the analysis of the shells (methods run: r²SCAN) used 4.5 vCPU-minutes.", "Of these, the runs added for the analysis of the Fermi level (methods run: r²SCAN) used 4.5 vCPU-minutes.", "A calculation may also rest on runs that weren't added for it."]}}